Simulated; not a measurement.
{"formula": "Ba2Zr6BBr17", "space_group": "I4/m", "property": "Bader charges", "method": {"name": "r²SCAN+rVV10, with Bader's analysis of the density", "program": "our DFT code", "known_error": "In our tests on over 100 crystals, our DFT code's and VASP's mean charges of an element differed by 0.01 e in the median, and by about 0.3 e at most, in perchlorates, where our DFT code's match a calculation with all the electrons."}, "notes": ["Sites are numbered by element in the order of the structure's list, and are given only where an element's atoms differ by 0.05 e or more.", "A Bader charge is not an oxidation state: in a salt it's usually smaller, and in an alloy it also counts how the atoms share the space.", "Our own script averages the atoms' charges, and gives any maximum of the density on a bond between two like atoms of a non-metal or metalloid to those atoms.", "The remaining notes are on the crystal's structure and ground state.", "The gap of a halide in r²SCAN+rVV10 is typically 25 to 35% too narrow, by our tests."], "values": {"mean_charges_e": {"Ba": 1.61, "Zr": 1.79, "B": -2.37, "Br": -0.68}, "charges_of_unlike_sites_e": {"Br1": -0.71, "Br2": -0.73, "Br3": -0.67, "Br4": -0.66}, "mean_basin_volumes_Å3": {"Ba": 28.7, "Zr": 14.0, "B": 17.2, "Br": 34.5}}, "structure": {"cell": {"a": 11.995, "c": 10.345}, "sites": [["Ba", "4d", 0, 0.5, 0.25], ["Zr", "4e", 0, 0, 0.2267], ["Zr", "8h", 0.0696, 0.1811, 0], ["B", "2a", 0, 0, 0], ["Br", "2b", 0, 0, 0.5], ["Br", "8h", 0.1449, 0.4074, 0], ["Br", "8h", 0.1274, 0.712, 0], ["Br", "16i", 0.0839, 0.2075, 0.257]], "relaxed_in": "r²SCAN+rVV10", "starting_structure": "a guess, made by putting other elements into another crystal's structure, and relaxing or resizing it with learned potentials"}, "ground_state": {"method": "r²SCAN+rVV10", "program": "our DFT code", "energy_above_hull_meV_per_atom": 0, "magnetic_order": "none"}, "run_times": {"this_property": ["Our DFT code, r²SCAN+rVV10 single point with Bader charges (26 atoms, 4×4×4 k-mesh): 30 s on 16 vCPUs (Intel Xeon)."]}}